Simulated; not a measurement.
{"what": "One Ar atom of 50 eV hits a rearranged form of bare β-Si₃N₄(0001), along the normal, as an ion from a plasma would", "aimed_at": "a point 0.1 Å from the highest Si atom", "series": "Other records change one of the energy, the projectile, the angle, the aim and the surface.", "method": "Born–Oppenheimer dynamics on r²SCAN forces from plane-wave PAW DFT in VASP, at a cutoff of 400 eV, with the PAW files Si_GW, N_GW_new, H_GW and Ar_GW, the Γ point, Gaussian smearing of 0.08 eV and no dipole correction. Our script moved the atoms by velocity Verlet, with a varying time step. The slab was relaxed in r²SCAN, to forces of 0.02 eV/Å, and starts at rest, with no thermal or zero-point motion. The Ar arrives as a neutral atom with 50 eV far from the surface, and stands for an ion that has been neutralised on its way in. The atoms at the slab's back are on weak springs, with friction and a mass of at least 16 daltons, so that they take up the shock as a deep solid would. Atoms over 4.9 Å to the side of the first contact have a weaker friction, which takes up what would have spread sideways, unless the projectile has touched them or they're off their sites. Spin-polarised states are tried as atoms come loose. They're also tried every 70 steps while a bond is broken. If a trial's state is lower, and the atom or group that gains the moment is loose, that gets the difference back as motion, having been pulled back by too high a state. Otherwise the difference is lost. Whatever comes clear of the slab is taken out of the cell, and its energy is corrected for the rest of its way by calculating it and the slab apart. The run ends 60 fs after the last atom had 1 eV or was on its way out, or at a limit of time or steps. It goes on for up to 510 fs after the hardest collision while a halogen, or a projectile heavier than He, is driven in and most of the energy is potential, since it may then rebound. If a bond has changed, an atom other than H is over 2 Å from its place, or the slab has gained or lost an atom, it's then relaxed with its back held, which is a sudden quench.", "surface": "The slab was cut from the bulk crystal, with five atomic planes. Its lowest layers are held at the bulk's places, and their cut bonds are capped with H. Its top was annealed with the learned potential PET-MAD-S 1.6, and r²SCAN+rVV10 then chose among several forms. This is the cleaved face, whose threefold Si and twofold N atoms have states in the gap. The crystal's own narrow channels run straight through the slab, to its held back. All that, and any count in its name, describes the surface as it was first made. A further search with nothing added, on learned potentials and then in DFT, found a rearranged form, which is the start here. Its energy against the first, in eV a cell, is -1.51 in r²SCAN+rVV10, -1.93 in RPBE and -1.71 in rev-vdW-DF2. Back bonds broken: 3 Si–N. New ones: 9 Si–N. Pairs of tetrahedra that share an edge, which may be unusually reactive: 9, against 0 at first. A real surface needn't have this form. The cell is Si₄₅N₆₀H₁₈, over 150 Å², and 7.5 Å thick. Here only 60 atoms count as its back, and the rest are free.", "known_errors": "This is one trajectory, and no yield or mean. The first collision changes smoothly with the aim and the energy, but what leaves and what damage stays can change wholly with a shift of a few tenths of an Å, as a real surface's vibrations would bring. The surface is undamaged, where one under a plasma is soon disordered. The electrons stay in their ground state, so an ion's neutralisation energy and any heating of the electrons are left out. Along the part of its path that lies no more than 1 Å outside the slab, Lindhard and Scharff's formula puts the projectile's loss to them at 0.4 eV (under 1% of its energy), which is only a rough guide for so slow an atom, and ignores the slab's gap, which should lessen it. The usual cells' sizes and frictions were tested with the learned potential NEP89 and a ZBL repulsion, on 780 impacts of Ar at 25 to 75 eV on 13 surfaces, against cells of about 800 to 1,500 atoms, which for the amorphous ones were wider but no deeper. The projectile's fate was the same in 97%, and the energy that it kept differed by a mean 0.4% of the impact's. Where either cell lost an atom off its top, both lost as many in about 70%. The counts of broken bonds differed by 28% of their mean. This sort of impact hasn't been checked against measurements.", "depths": "Depths count down from the host's top, which is the highest atom of its own elements in the slab at rest, outside any loose molecule, and are negative above that. Bonds are judged by distance.", "first_atoms_near_the_line_of_flight_in_r²SCAN": [{"atom": "Si", "depth_Å": 0.61, "off_the_line_by_Å": 0.1, "bonded_to": "4 N", "its_shortest_bond_Å": 1.68, "Bader_charge_e": 3.01}, {"atom": "N", "depth_Å": 0.0, "off_the_line_by_Å": 1.66, "bonded_to": "2 Si", "its_shortest_bond_Å": 1.63, "Bader_charge_e": -2.14}, {"atom": "N", "depth_Å": 0.46, "off_the_line_by_Å": 1.78, "bonded_to": "3 Si", "its_shortest_bond_Å": 1.74, "Bader_charge_e": -2.22}, {"atom": "N", "depth_Å": 0.78, "off_the_line_by_Å": 1.71, "bonded_to": "3 Si", "its_shortest_bond_Å": 1.73, "Bader_charge_e": -2.25}], "outcome_in_r²SCAN": "The Ar is reflected, and keeps 1.93 eV (3.9% of its energy). Nothing else leaves within 392 fs. Once relaxed, atoms of the slab that have moved by over 1 Å: 2 Si and 1 N (the deepest began 0.7 Å beneath the host's top). The furthest move is 4.75 Å. Bonds between its remaining atoms that are broken: 4 Si–N. New ones: 1 Si–N (1.82 Å).", "the_trajectory_in_r²SCAN": {"fs": 392, "steps": 174, "the_projectile's_greatest_depth_Å": -0.35, "its_closest_approaches_Å": {"N": 1.93, "Si": 1.33}, "falls_to_a_lower_electronic_state": ["0.47 eV at 303 fs"], "what_came_clear": [{"what": "Ar", "through": "the top", "clear_after_fs": 132, "kinetic_energy_far_away_eV": 1.93, "degrees_from_the_normal": 18, "turned_by_degrees": 162, "cost_of_the_rest_of_its_way_when_taken_out_eV": 0.02}], "greatest_kinetic_energy_of_one_of_the_slab's_atoms_eV": {"Si": {"in_the_trajectory": 24.11, "from_a_head-on_collision_of_two_free_atoms": 48.48}, "N": {"in_the_trajectory": 11.24, "from_a_head-on_collision_of_two_free_atoms": 38.44}}, "where_the_energy_is_at_the_end_eV": {"the_motion_of_all_that_left": 1.93, "the_motion_of_all_that_stayed": 6.13, "potential_energy": 9.14, "taken_up_by_friction": 32.53, "lost_in_changes_of_electronic_state": 0.47, "lost_by_the_total's_error": -0.19}, "some_steps": {"columns": ["fs", "the projectile's depth, Å", "its kinetic energy, eV", "its nearest atom, Å", "the slab's kinetic energy, eV", "the potential energy, eV"], "rows": [[0.8, -3.17, 50.02, "N 3.58", 0.0, -0.02], [5.0, -2.52, 49.94, "N 3.02", 0.0, 0.06], [9.2, -1.87, 49.18, "Si 2.49", 0.01, 0.82], [13.5, -1.22, 45.03, "Si 1.84", 0.14, 4.81], [19.4, -0.51, 10.22, "Si 1.33", 13.48, 26.5], [47.1, -0.64, 1.41, "N 2.76", 16.49, 30.38], [70.8, -1.25, 1.77, "N 3.03", 11.26, 29.69], [91.8, -1.83, 1.89, "N 2.99", 10.89, 26.62], [111.5, -2.4, 1.94, "N 3.50", 10.65, 24.23], [132.4, -3.01, 1.95, "N 3.77", 10.22, 21.86], [173.9, null, null, null, 9.53, 18.6], [381.1, null, null, null, 5.54, 10.18]]}}, "the_hardest_collision": {"about": "The step with the greatest force on the projectile, before anything had left. Its potential energy counts from the slab at rest and the projectile far away, and is a single point in each method on r²SCAN's structures.", "fs": 19.4, "depth_Å": -0.51, "nearest_atom": "Si", "distance_Å": 1.33, "r²SCAN_force_eV_per_Å": 92.7, "the_projectile's_kinetic_energy_eV": 10.22, "potential_energy_eV": {"r²SCAN": 26.51, "r²SCAN+rVV10": 26.36, "PBEsol": 25.78, "RPBE": 27.27}, "the_methods'_spread": "1.49 eV, which is 3% of the impact's energy", "potential_energy_in_tests_eV": {"r²SCAN with a cutoff of 600 eV": 26.46, "r²SCAN with more k-points": 26.51}}, "afterwards": {"about": "The slab was relaxed in r²SCAN to forces of 0.06 eV/Å, which can leave a few tenths of an eV of strain. The lasting energy is that of this slab, and of each atom or group that was taken out, relaxed and at rest, over the untouched slab's and the free projectile's. The other methods' are single points on r²SCAN's structures.", "lasting_energy_eV (negative is downhill)": {"r²SCAN": 4.36, "r²SCAN+rVV10": 4.45, "PBEsol": 4.84, "RPBE": 3.98}, "methods_on_its_sign": "they agree", "starting_places_with_no_like_atom_within_1_Å": "2 Si and 1 N", "net_moment_before_and_after_μB": [0.0, 2.0], "the_furthest_moves_of_over_1_Å": ["Si from -0.09 -0.03 -0.61 to -4.21 -1.11 1.50", "N from -1.66 -0.15 0.00 to -4.02 0.32 0.84", "Si from -2.83 0.76 -0.66 to -4.14 1.40 -0.42"]}, "starting_structure": {"about": "36 atoms at and beneath the first contact, relaxed in r²SCAN. All places are in Cartesian Å, with x and y from the aim, and z from the host's top. The line of flight crosses x = y = 0 at z = -0.61.", "cell": [[-6.579, 11.395, 0.0], [-13.158, 0.0, 0.0], [0.0, 0.0, 21.5]], "r²SCAN_gap_on_these_k-points_eV": 3.24, "atoms": ["N -1.66 -0.15 0.00", "N 1.42 1.08 -0.46", "N -2.75 2.45 -0.53", "N 3.83 -1.34 -0.53", "Si -0.09 -0.03 -0.61", "Si -2.83 0.76 -0.66", "Si 3.75 -3.03 -0.66", "N 1.02 -1.37 -0.78", "Si 2.49 -0.23 -0.90", "N -0.08 3.37 -1.71", "N -0.08 -4.23 -1.71", "Si 0.83 -2.71 -1.86", "Si 0.83 4.89 -1.86", "N -4.08 0.49 -1.88", "N 2.50 -3.31 -1.88", "N 2.50 4.29 -1.88", "Si -1.80 3.04 -1.93", "Si 4.78 -0.76 -1.93", "Si -1.80 -4.55 -1.93", "Si 0.87 1.90 -1.94", "N 3.69 0.58 -1.99", "N -2.89 -3.22 -1.99", "N -0.31 0.67 -2.19", "N 0.24 -1.99 -3.36", "Si -3.06 -2.25 -3.39", "N 1.83 1.86 -3.40", "Si 3.52 1.55 -3.39", "N -2.30 2.14 -3.40", "N -2.26 -0.73 -3.42", "Si -0.58 -0.43 -3.44", "Si -3.27 0.68 -3.44", "Si 3.31 -3.12 -3.44", "N -0.09 0.39 -4.86", "Si 0.93 1.79 -4.86", "Si 0.56 -2.84 -4.86", "N -0.11 3.16 -4.86"]}, "run_times": ["r²SCAN relaxation in VASP (123 atoms): 603 s on 32 vCPUs (Intel Xeon).", "single points of a free atom or molecule in VASP, in several spin states (r²SCAN), 2 runs (1 atoms): 32 to 34 s each on 16 vCPUs (AMD EPYC, Intel Xeon).", "a leg of a r²SCAN trajectory in VASP, 2 runs (124 atoms): 1,009 to 7,278 s each on 32 vCPUs (AMD EPYC).", "r²SCAN relaxation in VASP, after an impact (123 atoms): 3,311 s on 32 vCPUs (AMD EPYC).", "single points in VASP (r²SCAN, r²SCAN+rVV10, PBEsol, RPBE), 3 runs (123 to 124 atoms): 264 to 339 s each on 32 vCPUs (AMD EPYC, Intel Xeon).", "single points of a free atom or molecule in VASP, in several spin states (r²SCAN, r²SCAN+rVV10, PBEsol, RPBE) (1 atoms): 54 s on 16 vCPUs (AMD EPYC).", "r²SCAN single point in VASP, with Bader's charges by critic2 (123 atoms): 191 s on 32 vCPUs (Intel Xeon).", "single point in VASP (r²SCAN), 4 runs (123 to 124 atoms): 147 to 290 s each on 32 vCPUs (AMD EPYC, Intel Xeon)."]}